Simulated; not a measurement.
{"series": "Clusters of 3 atoms on Cu(111)", "what_changes": "the metal", "about": "These values are gathered from the members' own records, and the series may have further members that aren't given here. A pair of members is compared in the methods that have both. The methods disagree on it if two put it in opposite orders, each by more than any stated margin, and it's otherwise too close to tell if one is within that margin. Signs are counted likewise. A percentage is null where the mean size is within the margin. Agreement between methods doesn't show that they're right.", "quantities": [{"quantity": "heaped less flat, for the whole cluster (positive if flat is lower), in eV", "methods_and_checks": ["Slab DFT in our DFT code, on the lowest flat and heaped clusters that a search with learned potentials and DFT found. Each semilocal method relaxed those, and any hybrid's or VASP's values are single points. A positive binding is a gain. One that breaks or much stretches a bond of the slab counts as reacted, and is used only where no other was found, or where most clusters react. A cluster is heaped if an atom sits on top of others, or stands over 1.2 Å above one and clearly further from the slab, so an upright one counts. Any other is called flat, and can be tilted, puckered or even three-dimensional. Either may be a saddle. This method missed our own marks against measurements. In r²SCAN+rVV10, dimers' binding on metals had a median error of 47% (0.09 eV; always guessing the measured median gives 34%), too strong in 6 of 14, with the right sign in 10 of 11 changes over 0.1 eV. Lone atoms' binding, nearly all on metals, had a median error of 26% (0.53 eV; always guessing the measured median gives 15%), too strong in 21 of 26, with the right sign in 48 of 62 changes over 0.1 eV. Whether the flat cluster of six is the lower gave the observed wetting in 50 of 59 pairs, and wrongly said 'wets' in 9 and 'does not wet' in 0, while guessing that metals alone are wetted gets 50. No nitride, silica or passivated face was among these. The search can miss a form's lowest cluster, and the slab, its mesh or a sheet's cell can be too small. A search of twice the effort from another seed, on 25 random pairs whose surface mostly stays intact, ended over 0.1 eV lower for 8 of 129 structures and as much higher for 1 (by at most 1.2 eV, or 11% of that one's binding against free atoms). It found 6 forms that the first hadn't, and missed 3. With a denser mesh (and a metal one layer thicker) or a wider sheet, the binding per atom of 12 clusters of four against free atoms moved by at most 0.09 eV (2%). Heaped less flat moved by at most 0.11 eV (10% of its mean size), but for one case whose new search missed the lowest heap, by 2.0 eV."], "members": [{"member": "Ag", "r²SCAN+rVV10": 1.04, "RPBE": 0.5, "PBEsol": 0.95}, {"member": "Au", "r²SCAN+rVV10": 1.14, "RPBE": 0.67, "PBEsol": 1.05}, {"member": "Co", "r²SCAN+rVV10": 1.21}, {"member": "Cu", "r²SCAN+rVV10": 1.18, "RPBE": 0.71, "PBEsol": 1.12}, {"member": "Fe", "r²SCAN+rVV10": 1.45, "RPBE": 1.09}, {"member": "Ir", "r²SCAN+rVV10": 1.71, "RPBE": 1.33, "PBEsol": 1.7}, {"member": "Mg", "note": "Its heaped form is an upright chain, and not a compact mound. Its own record lists doubts.", "r²SCAN+rVV10": 3.08, "RPBE": 2.05, "PBEsol": 2.91}, {"member": "Pt", "note": "Its own record lists doubts.", "r²SCAN+rVV10": 1.93, "RPBE": 1.47, "PBEsol": 1.83}, {"member": "Sn", "note": "Its own record lists doubts.", "r²SCAN+rVV10": 1.39, "RPBE": 1.06, "PBEsol": 1.38}, {"member": "Zn", "r²SCAN+rVV10": 1.22, "RPBE": 0.62, "PBEsol": 1.17}], "agreement": {"margin": 0.05, "all methods": {"on_each_member's_sign": {"agree": 9, "disagree": 0}, "on_each_pair's_order": {"agree": 32, "disagree": 0, "too_close_to_tell": 4}}, "RPBE against r²SCAN+rVV10": {"on_each_member's_sign": {"agree": 9, "disagree": 0}, "on_each_pair's_order": {"agree": 32, "disagree": 0, "too_close_to_tell": 4}, "mean_difference": -0.516, "mean_absolute_difference_as_percent_of_the_mean_size": 32.8, "mean_absolute_difference_in_changes_between_members_as_percent_of_their_mean_size": 32.6}, "PBEsol against r²SCAN+rVV10": {"on_each_member's_sign": {"agree": 8, "disagree": 0}, "on_each_pair's_order": {"agree": 26, "disagree": 0, "too_close_to_tell": 2}, "mean_difference": -0.0725, "mean_absolute_difference_as_percent_of_the_mean_size": 4.6, "mean_absolute_difference_in_changes_between_members_as_percent_of_their_mean_size": 8.6}}}, {"quantity": "binding per atom, against lone adatoms, in eV", "methods_and_checks": ["Slab DFT in our DFT code, on the lowest flat and heaped clusters that a search with learned potentials and DFT found. Each semilocal method relaxed those, and any hybrid's or VASP's values are single points. A positive binding is a gain. One that breaks or much stretches a bond of the slab counts as reacted, and is used only where no other was found, or where most clusters react. A cluster is heaped if an atom sits on top of others, or stands over 1.2 Å above one and clearly further from the slab, so an upright one counts. Any other is called flat, and can be tilted, puckered or even three-dimensional. Either may be a saddle. This method missed our own marks against measurements. In r²SCAN+rVV10, dimers' binding on metals had a median error of 47% (0.09 eV; always guessing the measured median gives 34%), too strong in 6 of 14, with the right sign in 10 of 11 changes over 0.1 eV. Lone atoms' binding, nearly all on metals, had a median error of 26% (0.53 eV; always guessing the measured median gives 15%), too strong in 21 of 26, with the right sign in 48 of 62 changes over 0.1 eV. Whether the flat cluster of six is the lower gave the observed wetting in 50 of 59 pairs, and wrongly said 'wets' in 9 and 'does not wet' in 0, while guessing that metals alone are wetted gets 50. No nitride, silica or passivated face was among these. The search can miss a form's lowest cluster, and the slab, its mesh or a sheet's cell can be too small. A search of twice the effort from another seed, on 25 random pairs whose surface mostly stays intact, ended over 0.1 eV lower for 8 of 129 structures and as much higher for 1 (by at most 1.2 eV, or 11% of that one's binding against free atoms). It found 6 forms that the first hadn't, and missed 3. With a denser mesh (and a metal one layer thicker) or a wider sheet, the binding per atom of 12 clusters of four against free atoms moved by at most 0.09 eV (2%). Heaped less flat moved by at most 0.11 eV (10% of its mean size), but for one case whose new search missed the lowest heap, by 2.0 eV."], "members": [{"member": "Ag", "r²SCAN+rVV10": 0.1, "RPBE": 0.0, "PBEsol": 0.11}, {"member": "Al", "r²SCAN+rVV10": 0.27, "RPBE": 0.27, "PBEsol": 0.27}, {"member": "Au", "r²SCAN+rVV10": 0.13, "RPBE": 0.03, "PBEsol": 0.16}, {"member": "Bi", "r²SCAN+rVV10": 0.26, "RPBE": 0.25, "PBEsol": 0.3}, {"member": "Co", "r²SCAN+rVV10": 0.36, "RPBE": 0.52}, {"member": "Cu", "r²SCAN+rVV10": 0.23, "RPBE": 0.15, "PBEsol": 0.24}, {"member": "Fe", "r²SCAN+rVV10": 0.5, "RPBE": 0.62}, {"member": "In", "r²SCAN+rVV10": 0.03, "RPBE": -0.02, "PBEsol": 0.04}, {"member": "Ir", "r²SCAN+rVV10": 1.16, "RPBE": 1.01, "PBEsol": 1.16}, {"member": "Mg", "note": "Its heaped form is an upright chain, and not a compact mound. Its own record lists doubts.", "r²SCAN+rVV10": -0.05, "RPBE": 0.0, "PBEsol": -0.05}, {"member": "Mn", "r²SCAN+rVV10": 0.12, "RPBE": 0.18, "PBEsol": 0.25}, {"member": "Mo", "r²SCAN+rVV10": 1.28, "RPBE": 1.6, "PBEsol": 2.06}, {"member": "Nb", "note": "Its own record lists doubts.", "r²SCAN+rVV10": 1.52, "RPBE": 1.68, "PBEsol": 1.89}, {"member": "Ni", "r²SCAN+rVV10": 0.51, "RPBE": 0.49}, {"member": "Pd", "note": "Its own record lists doubts.", "r²SCAN+rVV10": 0.3, "RPBE": 0.22, "PBEsol": 0.33}, {"member": "Pt", "note": "Its own record lists doubts.", "r²SCAN+rVV10": 0.47, "RPBE": 0.35, "PBEsol": 0.49}, {"member": "Re", "r²SCAN+rVV10": 1.82, "RPBE": 1.92, "PBEsol": 2.35}, {"member": "Rh", "r²SCAN+rVV10": 0.8, "RPBE": 0.7, "PBEsol": 0.83}, {"member": "Ru", "r²SCAN+rVV10": 1.06, "RPBE": 1.17, "PBEsol": 1.45}, {"member": "Sb", "r²SCAN+rVV10": 0.25, "RPBE": 0.25, "PBEsol": 0.3}, {"member": "Sn", "note": "Its own record lists doubts.", "r²SCAN+rVV10": 0.28, "RPBE": 0.26, "PBEsol": 0.3}, {"member": "Ta", "note": "A reacted structure lies 0.8 eV lower in r²SCAN+rVV10. Its own record lists doubts.", "r²SCAN+rVV10": 1.83, "RPBE": 1.88, "PBEsol": 2.0}, {"member": "Ti", "r²SCAN+rVV10": 0.44, "RPBE": 0.7, "PBEsol": 0.8}, {"member": "W", "r²SCAN+rVV10": 2.24, "RPBE": 2.31, "PBEsol": 2.68}, {"member": "Zn", "r²SCAN+rVV10": 0.09, "RPBE": 0.01, "PBEsol": 0.09}], "agreement": {"margin": 0.04, "RPBE against r²SCAN+rVV10": {"on_each_member's_sign": {"agree": 20, "disagree": 0, "too_close_to_tell": 5}, "on_each_pair's_order": {"agree": 262, "disagree": 4, "too_close_to_tell": 34}, "mean_difference": 0.022, "mean_absolute_difference_as_percent_of_the_mean_size": 14.7, "mean_absolute_difference_in_changes_between_members_as_percent_of_their_mean_size": 19.7}, "PBEsol against r²SCAN+rVV10": {"on_each_member's_sign": {"agree": 21, "disagree": 0, "too_close_to_tell": 1}, "on_each_pair's_order": {"agree": 204, "disagree": 3, "too_close_to_tell": 24}, "mean_difference": 0.155, "mean_absolute_difference_as_percent_of_the_mean_size": 23.2, "mean_absolute_difference_in_changes_between_members_as_percent_of_their_mean_size": 29.4}}}, {"quantity": "energy per atom over the bulk metal, in eV", "methods_and_checks": ["Slab DFT in our DFT code, on the lowest flat and heaped clusters that a search with learned potentials and DFT found. Each semilocal method relaxed those, and any hybrid's or VASP's values are single points. A positive binding is a gain. One that breaks or much stretches a bond of the slab counts as reacted, and is used only where no other was found, or where most clusters react. A cluster is heaped if an atom sits on top of others, or stands over 1.2 Å above one and clearly further from the slab, so an upright one counts. Any other is called flat, and can be tilted, puckered or even three-dimensional. Either may be a saddle. This method missed our own marks against measurements. In r²SCAN+rVV10, dimers' binding on metals had a median error of 47% (0.09 eV; always guessing the measured median gives 34%), too strong in 6 of 14, with the right sign in 10 of 11 changes over 0.1 eV. Lone atoms' binding, nearly all on metals, had a median error of 26% (0.53 eV; always guessing the measured median gives 15%), too strong in 21 of 26, with the right sign in 48 of 62 changes over 0.1 eV. Whether the flat cluster of six is the lower gave the observed wetting in 50 of 59 pairs, and wrongly said 'wets' in 9 and 'does not wet' in 0, while guessing that metals alone are wetted gets 50. No nitride, silica or passivated face was among these. The search can miss a form's lowest cluster, and the slab, its mesh or a sheet's cell can be too small. A search of twice the effort from another seed, on 25 random pairs whose surface mostly stays intact, ended over 0.1 eV lower for 8 of 129 structures and as much higher for 1 (by at most 1.2 eV, or 11% of that one's binding against free atoms). It found 6 forms that the first hadn't, and missed 3. With a denser mesh (and a metal one layer thicker) or a wider sheet, the binding per atom of 12 clusters of four against free atoms moved by at most 0.09 eV (2%). Heaped less flat moved by at most 0.11 eV (10% of its mean size), but for one case whose new search missed the lowest heap, by 2.0 eV."], "members": [{"member": "Ag", "r²SCAN+rVV10": 0.35, "RPBE": 0.17, "PBEsol": 0.35}, {"member": "Al", "r²SCAN+rVV10": 0.13, "RPBE": 0.25, "PBEsol": 0.16}, {"member": "Au", "r²SCAN+rVV10": 0.23, "RPBE": -0.03, "PBEsol": 0.25}, {"member": "Co", "r²SCAN+rVV10": 1.39, "RPBE": 1.43}, {"member": "Cu", "r²SCAN+rVV10": 0.72, "RPBE": 0.55, "PBEsol": 0.72}, {"member": "Fe", "r²SCAN+rVV10": 1.37, "RPBE": 1.29}, {"member": "Ir", "r²SCAN+rVV10": 2.23, "RPBE": 1.93, "PBEsol": 2.32}, {"member": "Mg", "note": "Its heaped form is an upright chain, and not a compact mound. Its own record lists doubts.", "r²SCAN+rVV10": -0.19, "RPBE": -0.01, "PBEsol": -0.19}, {"member": "Mo", "r²SCAN+rVV10": 2.17, "RPBE": 2.01, "PBEsol": 2.19}, {"member": "Nb", "note": "Its own record lists doubts.", "r²SCAN+rVV10": 1.82, "RPBE": 1.75, "PBEsol": 1.86}, {"member": "Ni", "r²SCAN+rVV10": 1.2, "RPBE": 1.06}, {"member": "Pd", "note": "Its own record lists doubts.", "r²SCAN+rVV10": 0.59, "RPBE": 0.36, "PBEsol": 0.65}, {"member": "Pt", "note": "Its own record lists doubts.", "r²SCAN+rVV10": 0.91, "RPBE": 0.65, "PBEsol": 1.0}, {"member": "Re", "r²SCAN+rVV10": 3.01, "RPBE": 2.84, "PBEsol": 3.11}, {"member": "Rh", "r²SCAN+rVV10": 1.52, "RPBE": 1.31, "PBEsol": 1.67}, {"member": "Ru", "r²SCAN+rVV10": 2.15, "RPBE": 2.07, "PBEsol": 2.45}, {"member": "Ta", "note": "A reacted structure lies 0.8 eV lower in r²SCAN+rVV10. Its own record lists doubts.", "r²SCAN+rVV10": 2.39, "RPBE": 2.26, "PBEsol": 2.35}, {"member": "Ti", "r²SCAN+rVV10": 1.04, "RPBE": 1.17, "PBEsol": 1.18}, {"member": "W", "r²SCAN+rVV10": 2.97, "RPBE": 2.73, "PBEsol": 2.89}, {"member": "Zn", "r²SCAN+rVV10": 0.08, "RPBE": 0.0, "PBEsol": 0.08}], "agreement": {"margin": 0.04, "RPBE against r²SCAN+rVV10": {"on_each_member's_sign": {"agree": 17, "disagree": 0, "too_close_to_tell": 3}, "on_each_pair's_order": {"agree": 177, "disagree": 6, "too_close_to_tell": 7}, "mean_difference": -0.115, "mean_absolute_difference_as_percent_of_the_mean_size": 12.2, "mean_absolute_difference_in_changes_between_members_as_percent_of_their_mean_size": 13.6}, "PBEsol against r²SCAN+rVV10": {"on_each_member's_sign": {"agree": 17, "disagree": 0}, "on_each_pair's_order": {"agree": 131, "disagree": 2, "too_close_to_tell": 3}, "mean_difference": 0.0541, "mean_absolute_difference_as_percent_of_the_mean_size": 5.2, "mean_absolute_difference_in_changes_between_members_as_percent_of_their_mean_size": 7.7}}}]}